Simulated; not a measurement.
{"formula": "Y4InSn3", "space_group": "Pmm2", "property": "orbital make-up of the electronic states", "method": {"name": "r²SCAN, with Löwdin's projections of the states", "program": "our DFT code", "known_error": "In our tests on 61 crystals, our DFT code and VASP agreed within 0.05 eV on a centre and 1 point on a share nine times in ten, but another choice of orbitals often changes a share by 10 to 60% of itself, and typically moves a centre by 0.1 eV, or by 0.3 for an early metal's d and 0.7 for a metal's p."}, "notes": ["Our DFT code projects the states on free atoms' orbitals, made orthogonal by Löwdin's method, and our own script averages over energy, so counts and shares are approximate.", "A shell's centre is the mean energy of the middle 80% of its filled states, over all its element's atoms, and its marks are the means around their 10% and 90% points. Its count includes its share of the bonds, so a formally empty shell has one too.", "Energies are from the Fermi level, and states are counted down to −17 eV. A shell may have gaps between its marks, so its centre is a mean and needn't be a level. Weight in a distant band can pull a mark far out, and the centre too.", "Densities of states are of both spins, and are converged to about 5%, except beside narrow peaks and in dips. Those at the Fermi level are averaged over about 0.1 eV, so beside a steep edge they take in its tail.", "The rest of the states lies in shells that aren't named, such as most elements' outer s, or in no orbital, as between the atoms. Most metals' empty p shells aren't projected on, so their neighbours' counts and shares take in part of that weight.", "The d shell of Y is wide enough to take in part of the neighbours' states, so its weight in the filled states and at the Fermi level can be too high.", "These states are calculated without spin–orbit coupling, which would split In 5p and Sn 5p."], "values": {"filled_shells": {"Y 4d": {"electrons_per_atom": 2.1, "centre_eV": -1.76, "lower_mark_eV": -6.0, "upper_mark_eV": -0.2}, "In 5s": {"electrons_per_atom": 1.2, "centre_eV": -5.67, "lower_mark_eV": -8.5, "upper_mark_eV": -2.7}, "In 5p": {"electrons_per_atom": 2.4, "centre_eV": -2.04, "lower_mark_eV": -6.0, "upper_mark_eV": -0.5}, "Sn 5s": {"electrons_per_atom": 1.3, "centre_eV": -7.66, "lower_mark_eV": -9.3, "upper_mark_eV": -4.7}, "Sn 5p": {"electrons_per_atom": 3.0, "centre_eV": -2.44, "lower_mark_eV": -5.2, "upper_mark_eV": -1.0}}, "states_at_the_fermi_level_per_eV_per_atom": 0.58, "mean_states_per_eV_per_atom_in_ranges_from_the_fermi_level": {"−1.5 to 0 eV": 0.59, "−0.3 to 0 eV": 0.59, "0 to 0.3 eV": 0.54, "0 to 1.5 eV": 0.5}, "shares_at_the_fermi_level_percent": {"Y 4d": 74, "Sn 5p": 14, "In 5p": 7, "the rest": 4}, "states_at_the_fermi_level_per_eV_per_atom_of_its_element": {"Y 4d": 0.85, "In 5s": 0.011, "In 5p": 0.33, "Sn 5s": 0.006, "Sn 5p": 0.22}}, "structure": {"cell": {"a": 4.287, "b": 4.528, "c": 11.421}, "sites": [["Y", "1a", 0, 0, 0], ["Y", "1b", 0, 0.5, 0.4995], ["Y", "1c", 0.5, 0, 0.2712], ["Y", "1d", 0.5, 0.5, 0.7709], ["In", "1a", 0, 0, 0.724], ["Sn", "1b", 0, 0.5, 0.2283], ["Sn", "1c", 0.5, 0, 0.5479], ["Sn", "1d", 0.5, 0.5, 0.0436]], "relaxed_in": "r²SCAN", "starting_structure": "a guess, made by putting other elements into a structure that a learned potential had relaxed, and scaling its cell"}, "ground_state": {"method": "r²SCAN", "program": "our DFT code", "energy_above_hull_meV_per_atom": 19, "magnetic_order": "none"}, "notes_on_the_results": {"notes": ["Within 1.5 eV of the Fermi level the density of states, per eV and atom and averaged over about 0.1 eV, is highest (0.98) at the lower end of that range. Within 1.5 eV of the Fermi level it is lowest (0.35) at −0.85 eV."]}, "run_times": {"this_property": ["Our DFT code, r²SCAN single point with density of states (8 atoms, 192 k-points, 1,350-point k-mesh for the density of states): 45 s on 16 vCPUs (AMD EPYC)."]}}